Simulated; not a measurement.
{"subject": "Diffusion of Ni along the Σ5 (001) twist boundary of Cu (fcc)", "series": ["Solutes and the host's own atoms diffusing along the Σ5 (001) twist boundary of Cu (fcc), in which the moving element changes", "Diffusion of Ni along grain boundaries of Cu (fcc), in which the boundary changes", "Diffusion of Ni along the Σ5 (001) twist boundary of metals, in which the host changes"], "method": "Plane-wave PAW r²SCAN, at a cutoff of 480 eV, with no spin–orbit coupling, zero-point energy, tunnelling or entropy. The periodic cell has 150 sites and one defect, 8.0 Å from its images. Its size is fixed, as are the atoms at its second boundary, 14.6 Å away on one side and 12.8 Å on the other side. The perfect crystal's cell has 108 sites, and meshes that are about as dense. A learned potential proposed the defect's forms and the hops between them, some of several atoms at once, within about 4.5 Å of the boundary. An optimiser of ours then relaxed on r²SCAN's forces the forms that might be lowest, and the forms and saddles of the lowest routes, aiming at 0.03 eV/Å, on 6 k-points and with a Gaussian smearing of 0.25 eV. It passed by those of the host's hops that the potential, corrected by the case's DFT results, put about 0.3 eV or more under their route's top. Each relaxed hop was traced from end to end, in steps that move no atom by more than about 1 Å, so a short one may have no points but its ends and its top. No frequencies were calculated. Each energy is a single point on 33 k-points, with a search for lower electronic states, extrapolated from a smearing of 0.15 eV. There the program solves a few k-points and interpolates to the rest, and the search's trials take a coarser mesh. The other methods are such single points on r²SCAN's deciding structures, on 33 k-points, scaled to their own volume of Cu: PBEsol (360 eV, lengths × 0.9964) and RPBE (360 eV, lengths × 1.0269). Lengths, charges and moments are r²SCAN's. A route is a chain of hops that carries Ni on without end, at least partly along the named direction, and its migration barrier is its highest point over that defect's lowest form. A guest and its vacancy or extra atom travel together, within about half the cell's width, so routes on which they part are left out. Each activation energy counts from the lowest state in its own cell, so where the boundary binds the mover it can have a higher one than the crystal and still carry more. An activation energy adds the cost of forming that defect from the lowest state of Ni in the same cell, with the host's atoms taken from or given to the perfect crystal.", "known_errors": "In random cases without a gap, a second search, twice as hard and on another potential, changed the easiest direction's value by 0.03 eV on average (2% of the mean value), and by over 0.1 eV in 4 of 32, and the other direction's by 0.02 eV on average (1% of the mean value), and by over 0.1 eV in 3 of 32. In tests, mostly of metals' grain boundaries, a new search in a cell of about twice the area changed the easiest direction's value by 0.15 eV on average (8% of the mean value), and by over 0.1 eV in 7 of 12, and the other direction's by 0.13 eV on average (6% of the mean value), and by over 0.1 eV in 3 of 11. One ordered boundary or interface at 0 K isn't a real one, which is more disordered and has many routes.", "lab_check": "This sort missed its lab check, of activation energies in metals. Differences between guests in one metal were off by 0.41 eV, or 148% of their measured size. Differences between metals' self-diffusion were off by 0.50 eV, or 54% of their measured size. Most guests' measurements are of the triple product, which includes segregation, and were compared with the route's top over the guest in the perfect crystal. The median of three of our higher-energy boundaries stood for a polycrystal. Each was taken in its easiest direction, though a real polycrystal needs the harder ones too.", "clean_boundary": {"method": "r²SCAN", "crystal": "fcc", "sigma": 5, "disorientation_deg": 36.87, "energy_J_m2": 0.824, "excess_volume_A": 0.3, "work_of_separation_J_m2": 2.66, "roomiest_hole_radius_A": 1.87, "roomiest_hole_radius_in_the_bulk_A": 1.79, "repeat_in_coincidence_cells": 1, "found_by": "A search of 11,328 trials on interatomic potentials, ranked by the learned PET-MAD, varied the grains' slide, the boundary's number of atoms and its repeat, at the crystal's composition. r²SCAN relaxed the lowest candidates, and this is the lowest of those that ended soundly, or the simplest that ties with it. Another form lies within 3% of its energy."}, "in_the_perfect_crystal": [{"defect": "Ni on a site", "searched": {"PET-MAD": {"starts": 5, "forms": 1}, "r²SCAN": {"forms": 1}}, "forms": [{"form": "A", "Ni": {"neighbours_A": {"Cu": [2.51, 2.51, 2.51, 2.51, 2.52, 2.52, 2.52, 2.52, 2.52, 2.52, 2.52, 2.52]}, "next_atom_beyond_those_A": 3.57, "Voronoi_volume_A3": 11.3, "from_the_nearest_Cu_site_A": 0.0, "Bader_charge_e": -0.08, "moment_muB": -0.0}, "over_the_lowest_form_eV": {"r²SCAN": 0.0}}], "lowest_form_over_the_lowest_state_of_Ni_here_eV": {"r²SCAN": 0.0, "PBEsol": 0.0, "RPBE": 0.0}}, {"defect": "Ni in place of Cu, with one Cu vacancy", "searched": {"PET-MAD": {"starts": 20, "forms": 6, "paths": 10}, "r²SCAN": {"forms": 6, "paths": 2}}, "forms": [{"form": "A", "Ni": {"neighbours_A": {"Cu": [2.51, 2.51, 2.51, 2.51, 2.51, 2.51, 2.51, 2.51, 2.52, 2.52, 2.52, 2.52]}, "next_atom_beyond_those_A": 3.57, "Voronoi_volume_A3": 11.2, "from_the_nearest_Cu_site_A": 0.01, "Bader_charge_e": -0.09, "moment_muB": 0.0}, "emptiest_Cu_site_before_it_was_emptied": {"neighbours_A": {"Cu": [2.53, 2.53, 2.53, 2.53, 2.53, 2.53, 2.53, 2.53, 2.53, 2.53, 2.53, 2.53]}, "next_atom_beyond_those_A": 3.58, "Voronoi_volume_A3": 11.4}, "nearest_atom_to_that_site_now_A": 2.49, "Ni_to_that_A": 3.57, "over_the_lowest_form_eV": {"r²SCAN": 0.0}}, {"form": "B", "Ni": {"neighbours_A": {"Cu": [2.51, 2.51, 2.51, 2.51, 2.51, 2.51, 2.52, 2.52, 2.52, 2.52, 2.52, 2.54]}, "next_atom_beyond_those_A": 3.57, "Voronoi_volume_A3": 11.3, "from_the_nearest_Cu_site_A": 0.0, "Bader_charge_e": -0.08, "moment_muB": 0.0}, "emptiest_Cu_site_before_it_was_emptied": {"neighbours_A": {"Cu": [2.53, 2.53, 2.53, 2.53, 2.53, 2.53, 2.53, 2.53, 2.53, 2.53, 2.53, 2.53]}, "next_atom_beyond_those_A": 3.58, "Voronoi_volume_A3": 11.4}, "nearest_atom_to_that_site_now_A": 2.49, "Ni_to_that_A": 5.06, "over_the_lowest_form_eV": {"r²SCAN": 0.04}}, {"form": "C", "Ni": {"neighbours_A": {"Cu": [2.49, 2.49, 2.49, 2.49, 2.51, 2.51, 2.51, 2.51, 2.51, 2.51, 2.51]}, "next_atom_beyond_those_A": 3.56, "Voronoi_volume_A3": 11.9, "from_the_nearest_Cu_site_A": 0.0, "Bader_charge_e": -0.08, "moment_muB": -0.0}, "emptiest_Cu_site_before_it_was_emptied": {"neighbours_A": {"Cu": [2.53, 2.53, 2.53, 2.53, 2.53, 2.53, 2.53, 2.53, 2.53, 2.53, 2.53, 2.53]}, "next_atom_beyond_those_A": 3.58, "Voronoi_volume_A3": 11.4}, "nearest_atom_to_that_site_now_A": 2.48, "Ni_to_that_A": 2.53, "over_the_lowest_form_eV": {"r²SCAN": 0.09}}], "lowest_form_over_the_lowest_state_of_Ni_here_eV": {"r²SCAN": 1.14, "PBEsol": 1.24, "RPBE": 0.99}, "main_hops": [{"hop": 1, "between_forms": ["C", "C"], "atoms_that_move_A": [["Ni", 2.52]], "Ni_at_the_top": {"neighbours_A": {"Cu": [2.33, 2.33, 2.33, 2.33, 2.69, 2.7, 2.7, 2.7]}, "next_atom_beyond_those_A": 3.3, "Voronoi_volume_A3": 14.2, "Bader_charge_e": 0.02, "moment_muB": -0.0}, "top_over_its_two_ends_eV": {"r²SCAN": [1.05, 1.05]}, "top_over_the_lowest_form_eV": {"r²SCAN": 1.14}}], "lowest_route_in_any_direction": {"hops_in_a_repeat": 5, "repeat_A": 2.53, "highest_hop": 1, "migration_barrier_eV": {"r²SCAN": 1.14, "PBEsol": 1.14, "RPBE": 0.99}}}, {"defect": "Ni as an interstitial, or on a site beside an interstitial Cu atom", "not_calculated": "The learned potential put this defect's forms, and any routes that it found, over 1 eV above another's."}], "at_the_boundary": [{"defect": "Ni on a site", "searched": {"PET-MAD": {"starts": 36, "forms": 20}, "r²SCAN": {"forms": 10}}, "forms": [{"form": "A", "Ni": {"height_A": 2.81, "neighbours_A": {"Cu": [2.46, 2.48, 2.48, 2.51, 2.52, 2.52, 2.52, 2.53, 2.53, 2.54, 2.55, 2.62]}, "next_atom_beyond_those_A": 3.53, "Voronoi_volume_A3": 11.3, "from_the_nearest_Cu_site_A": 0.0, "Bader_charge_e": -0.08, "moment_muB": 0.0}, "over_the_lowest_form_eV": {"r²SCAN": 0.0}}, {"form": "B", "Ni": {"height_A": 2.83, "neighbours_A": {"Cu": [2.46, 2.48, 2.48, 2.51, 2.51, 2.51, 2.51, 2.52, 2.53, 2.53, 2.55, 2.62]}, "next_atom_beyond_those_A": 3.53, "Voronoi_volume_A3": 11.3, "from_the_nearest_Cu_site_A": 0.02, "Bader_charge_e": -0.08, "moment_muB": 0.0}, "over_the_lowest_form_eV": {"r²SCAN": 0.01}}], "lowest_form_over_the_lowest_state_of_Ni_here_eV": {"r²SCAN": 0.0, "PBEsol": 0.0, "RPBE": 0.0}}, {"defect": "Ni in place of Cu, with one Cu vacancy", "searched": {"PET-MAD": {"starts": 292, "forms": 307, "paths": 285}, "r²SCAN": {"forms": 70, "paths": 35, "further_tops_looked_at": 20}}, "forms": [{"form": "A", "Ni": {"height_A": 1.02, "neighbours_A": {"Cu": [2.42, 2.48, 2.49, 2.5, 2.5, 2.51, 2.53, 2.54, 2.54, 2.56, 2.59, 2.6]}, "next_atom_beyond_those_A": 3.48, "Voronoi_volume_A3": 11.3, "from_the_nearest_Cu_site_A": 0.11, "Bader_charge_e": -0.08, "moment_muB": 0.0}, "emptiest_Cu_site_before_it_was_emptied": {"height_A": 1.08, "neighbours_A": {"Cu": [2.35, 2.47, 2.47, 2.47, 2.51, 2.51, 2.52, 2.54, 2.61, 2.62]}, "next_atom_beyond_those_A": 3.17, "Voronoi_volume_A3": 12.2}, "nearest_atom_to_that_site_now_A": 1.49, "Ni_to_that_A": 3.48, "host_atoms_well_off_their_sites": 5, "over_the_lowest_form_eV": {"r²SCAN": 0.0}}, {"form": "B", "Ni": {"height_A": 0.91, "neighbours_A": {"Cu": [2.45, 2.46, 2.48, 2.51, 2.55, 2.55, 2.55, 2.57, 2.61, 2.62, 2.66, 3.08]}, "next_atom_beyond_those_A": 3.59, "Voronoi_volume_A3": 12.2, "from_the_nearest_Cu_site_A": 0.3, "Bader_charge_e": -0.04, "moment_muB": 0.0}, "emptiest_Cu_site_before_it_was_emptied": {"height_A": 1.08, "neighbours_A": {"Cu": [2.35, 2.47, 2.47, 2.47, 2.5, 2.51, 2.52, 2.53, 2.61, 2.61]}, "next_atom_beyond_those_A": 3.19, "Voronoi_volume_A3": 12.2}, "nearest_atom_to_that_site_now_A": 1.42, "Ni_to_that_A": 3.73, "host_atoms_well_off_their_sites": 1, "over_the_lowest_form_eV": {"r²SCAN": 0.08}}, {"form": "C", "Ni": {"height_A": 0.93, "neighbours_A": {"Cu": [2.46, 2.47, 2.47, 2.51, 2.55, 2.55, 2.56, 2.57, 2.6, 2.62, 2.62, 3.03]}, "next_atom_beyond_those_A": 3.59, "Voronoi_volume_A3": 12.2, "from_the_nearest_Cu_site_A": 0.27, "Bader_charge_e": -0.04, "moment_muB": 0.0}, "emptiest_Cu_site_before_it_was_emptied": {"height_A": 1.08, "neighbours_A": {"Cu": [2.35, 2.47, 2.47, 2.47, 2.51, 2.51, 2.52, 2.53, 2.6, 2.61]}, "next_atom_beyond_those_A": 3.19, "Voronoi_volume_A3": 12.2}, "nearest_atom_to_that_site_now_A": 1.41, "Ni_to_that_A": 3.75, "host_atoms_well_off_their_sites": 2, "over_the_lowest_form_eV": {"r²SCAN": 0.09}}, {"form": "D", "Ni": {"height_A": 0.93, "neighbours_A": {"Cu": [2.46, 2.47, 2.47, 2.51, 2.55, 2.55, 2.56, 2.58, 2.6, 2.62, 2.62, 3.04]}, "next_atom_beyond_those_A": 3.59, "Voronoi_volume_A3": 12.2, "from_the_nearest_Cu_site_A": 0.27, "Bader_charge_e": -0.04, "moment_muB": 0.0}, "emptiest_Cu_site_before_it_was_emptied": {"height_A": 1.08, "neighbours_A": {"Cu": [2.35, 2.47, 2.47, 2.47, 2.51, 2.51, 2.52, 2.54, 2.61, 2.61]}, "next_atom_beyond_those_A": 3.16, "Voronoi_volume_A3": 12.2}, "nearest_atom_to_that_site_now_A": 1.43, "Ni_to_that_A": 3.76, "host_atoms_well_off_their_sites": 2, "over_the_lowest_form_eV": {"r²SCAN": 0.1}}, {"form": "E", "Ni": {"height_A": 0.94, "neighbours_A": {"Cu": [2.42, 2.44, 2.49, 2.51, 2.52, 2.53, 2.55, 2.58, 2.62, 2.65, 2.74]}, "next_atom_beyond_those_A": 3.5, "Voronoi_volume_A3": 12.4, "from_the_nearest_Cu_site_A": 0.3, "Bader_charge_e": -0.05, "moment_muB": 0.0}, "emptiest_Cu_site_before_it_was_emptied": {"height_A": 1.07, "neighbours_A": {"Cu": [2.35, 2.47, 2.47, 2.47, 2.51, 2.51, 2.52, 2.54, 2.6, 2.61]}, "next_atom_beyond_those_A": 3.17, "Voronoi_volume_A3": 12.2}, "nearest_atom_to_that_site_now_A": 1.33, "Ni_to_that_A": 2.16, "host_atoms_well_off_their_sites": 1, "over_the_lowest_form_eV": {"r²SCAN": 0.13}}], "lowest_form_over_the_lowest_state_of_Ni_here_eV": {"r²SCAN": 0.62, "PBEsol": 0.69, "RPBE": 0.52}, "main_hops": [{"hop": 1, "between_forms": ["A", "one that isn't listed"], "atoms_that_move_A": [["Cu", 1.94], ["Cu", 1.41], ["Cu", 1.31]], "Cu_at_the_top": {"height_A": 0.87, "neighbours_A": {"Cu": [2.32, 2.34, 2.4, 2.58, 2.61, 2.64], "Ni": [2.4]}, "next_atom_beyond_those_A": 2.96, "Voronoi_volume_A3": 13.3, "Bader_charge_e": 0.04, "moment_muB": -0.0}, "top_over_the_lowest_form_eV": {"r²SCAN": 0.45}}, {"hop": 2, "between_forms": ["one that isn't listed", "one that isn't listed"], "atoms_that_move_A": [["Cu", 1.93], ["Cu", 1.4], ["Cu", 1.31]], "Cu_at_the_top": {"height_A": 0.91, "neighbours_A": {"Cu": [2.32, 2.34, 2.4, 2.58, 2.6, 2.64], "Ni": [2.39]}, "next_atom_beyond_those_A": 3.01, "Voronoi_volume_A3": 13.3, "Bader_charge_e": 0.04, "moment_muB": -0.0}, "top_over_the_lowest_form_eV": {"r²SCAN": 0.46}}, {"hop": 3, "between_forms": ["B", "C"], "atoms_that_move_A": [["Ni", 1.9], ["Cu", 1.2], ["Cu", 1.18]], "Ni_at_the_top": {"height_A": 0.01, "neighbours_A": {"Cu": [2.49, 2.5, 2.51, 2.51, 2.56, 2.56, 2.63, 2.63]}, "next_atom_beyond_those_A": 3.11, "Voronoi_volume_A3": 14.1, "Bader_charge_e": 0.01, "moment_muB": 0.0}, "top_over_its_two_ends_eV": {"r²SCAN": [0.4, 0.39]}, "top_over_the_lowest_form_eV": {"r²SCAN": 0.48}}, {"hop": 4, "between_forms": ["one that isn't listed", "one that isn't listed"], "atoms_that_move_A": [["Ni", 1.96], ["Cu", 1.25], ["Cu", 1.21]], "Ni_at_the_top": {"height_A": 0.01, "neighbours_A": {"Cu": [2.5, 2.5, 2.5, 2.52, 2.56, 2.57, 2.62, 2.63]}, "next_atom_beyond_those_A": 3.11, "Voronoi_volume_A3": 14.1, "Bader_charge_e": 0.01, "moment_muB": 0.0}, "top_over_the_lowest_form_eV": {"r²SCAN": 0.49}}, {"hop": 5, "between_forms": ["E", "D"], "atoms_that_move_A": [["Ni", 1.96], ["Cu", 1.25], ["Cu", 1.22]], "Ni_at_the_top": {"height_A": 0.01, "neighbours_A": {"Cu": [2.49, 2.5, 2.51, 2.51, 2.56, 2.57, 2.63, 2.64]}, "next_atom_beyond_those_A": 3.1, "Voronoi_volume_A3": 14.1, "Bader_charge_e": 0.02, "moment_muB": 0.0}, "top_over_its_two_ends_eV": {"r²SCAN": [0.37, 0.4]}, "top_over_the_lowest_form_eV": {"r²SCAN": 0.5}}], "lowest_route_along_[310]": {"hops_in_a_repeat": 22, "repeat_A": {"[310]": 5.65, "[-130]": 0.0}, "highest_hop": 4, "migration_barrier_eV": {"r²SCAN": 0.49, "PBEsol": 0.45, "RPBE": 0.44}}, "lowest_route_along_[-130]": {"hops_in_a_repeat": 26, "repeat_A": {"[310]": 5.65, "[-130]": 5.65}, "highest_hop": 5, "migration_barrier_eV": {"r²SCAN": 0.5, "PBEsol": 0.46, "RPBE": 0.46}}}, {"defect": "Ni as an interstitial, or on a site beside an interstitial Cu atom", "searched": {"PET-MAD": {"starts": 258, "forms": 209, "paths": 1273}, "r²SCAN": {"forms": 42, "paths": 11, "further_tops_looked_at": 13}}, "forms": [{"form": "A", "Ni": {"height_A": 3.04, "neighbours_A": {"Cu": [2.3, 2.41, 2.43, 2.44, 2.44, 2.48, 2.49, 2.5, 2.51, 2.53, 2.65]}, "next_atom_beyond_those_A": 3.39, "Voronoi_volume_A3": 11.1, "from_the_nearest_Cu_site_A": 0.25, "Bader_charge_e": -0.1, "moment_muB": 0.0}, "Cu_atom_farthest_off_a_site": {"height_A": 0.88, "neighbours_A": {"Cu": [2.28, 2.32, 2.32, 2.4, 2.4, 2.5, 2.51, 2.6, 2.61]}, "next_atom_beyond_those_A": 3.03, "Voronoi_volume_A3": 11.5, "from_the_nearest_Cu_site_A": 1.14}, "Ni_to_that_A": 3.67, "host_atoms_well_off_their_sites": 6, "over_the_lowest_form_eV": {"r²SCAN": 0.0}}, {"form": "B", "Ni": {"height_A": 1.26, "neighbours_A": {"Cu": [2.3, 2.41, 2.43, 2.44, 2.44, 2.48, 2.49, 2.5, 2.51, 2.53, 2.63]}, "next_atom_beyond_those_A": 3.39, "Voronoi_volume_A3": 11.0, "from_the_nearest_Cu_site_A": 0.24, "Bader_charge_e": -0.1, "moment_muB": 0.0}, "Cu_atom_farthest_off_a_site": {"height_A": 0.89, "neighbours_A": {"Cu": [2.28, 2.32, 2.32, 2.4, 2.4, 2.5, 2.51, 2.6, 2.61]}, "next_atom_beyond_those_A": 3.03, "Voronoi_volume_A3": 11.5, "from_the_nearest_Cu_site_A": 1.15}, "Ni_to_that_A": 3.66, "host_atoms_well_off_their_sites": 6, "over_the_lowest_form_eV": {"r²SCAN": 0.01}}, {"form": "C", "Ni": {"height_A": 1.26, "neighbours_A": {"Cu": [2.3, 2.42, 2.42, 2.44, 2.44, 2.48, 2.49, 2.5, 2.51, 2.53, 2.65]}, "next_atom_beyond_those_A": 3.39, "Voronoi_volume_A3": 11.1, "from_the_nearest_Cu_site_A": 0.23, "Bader_charge_e": -0.1, "moment_muB": -0.0}, "Cu_atom_farthest_off_a_site": {"height_A": 0.87, "neighbours_A": {"Cu": [2.28, 2.32, 2.39, 2.4, 2.5, 2.5, 2.56, 2.62], "Ni": [2.3]}, "next_atom_beyond_those_A": 3.02, "Voronoi_volume_A3": 11.4, "from_the_nearest_Cu_site_A": 1.15}, "Ni_to_that_A": 2.3, "host_atoms_well_off_their_sites": 6, "over_the_lowest_form_eV": {"r²SCAN": 0.02}}, {"form": "D", "Ni": {"height_A": 0.9, "neighbours_A": {"Cu": [2.26, 2.31, 2.31, 2.39, 2.39, 2.52, 2.52, 2.58, 2.58]}, "next_atom_beyond_those_A": 2.99, "Voronoi_volume_A3": 11.4, "from_the_nearest_Cu_site_A": 1.1, "Bader_charge_e": -0.09, "moment_muB": 0.0}, "Cu_atom_farthest_off_a_site": {"height_A": 0.9, "neighbours_A": {"Ni": [2.26], "Cu": [2.31, 2.32, 2.41, 2.41, 2.49, 2.49, 2.59, 2.59]}, "next_atom_beyond_those_A": 3.05, "Voronoi_volume_A3": 11.4, "from_the_nearest_Cu_site_A": 1.16}, "Ni_to_that_A": 2.26, "host_atoms_well_off_their_sites": 5, "over_the_lowest_form_eV": {"r²SCAN": 0.11}}, {"form": "E", "Ni": {"height_A": 0.71, "neighbours_A": {"Cu": [2.35, 2.36, 2.39, 2.39, 2.44, 2.46, 2.48, 2.49, 2.68, 2.79, 2.87]}, "next_atom_beyond_those_A": 3.44, "Voronoi_volume_A3": 11.5, "from_the_nearest_Cu_site_A": 0.95, "Bader_charge_e": -0.1, "moment_muB": 0.0}, "Cu_atom_farthest_off_a_site": {"height_A": 0.6, "neighbours_A": {"Cu": [2.25, 2.35, 2.35, 2.35, 2.37, 2.57, 2.64, 2.72], "Ni": [2.35]}, "next_atom_beyond_those_A": 3.06, "Voronoi_volume_A3": 11.4, "from_the_nearest_Cu_site_A": 1.55}, "Ni_to_that_A": 2.35, "host_atoms_well_off_their_sites": 5, "over_the_lowest_form_eV": {"r²SCAN": 0.2}}], "lowest_form_over_the_lowest_state_of_Ni_here_eV": {"r²SCAN": 0.69, "PBEsol": 0.72, "RPBE": 0.59}, "main_hops": [{"hop": 1, "between_forms": ["one that isn't listed", "one that isn't listed"], "atoms_that_move_A": [["Ni", 1.14], ["Cu", 0.87]], "Ni_at_the_top": {"height_A": 0.68, "neighbours_A": {"Cu": [2.27, 2.28, 2.28, 2.32, 2.4, 2.4, 2.43, 2.56]}, "next_atom_beyond_those_A": 2.9, "Voronoi_volume_A3": 11.1, "Bader_charge_e": -0.12, "moment_muB": 0.0}, "top_over_the_lowest_form_eV": {"r²SCAN": 0.3}}, {"hop": 2, "between_forms": ["one that isn't listed", "one that isn't listed"], "atoms_that_move_A": [["Ni", 2.01], ["Cu", 1.96], ["Cu", 1.69], ["Cu", 1.51]], "Ni_at_the_top": {"height_A": 1.13, "neighbours_A": {"Cu": [2.27, 2.27, 2.28, 2.32, 2.39, 2.41, 2.42, 2.55]}, "next_atom_beyond_those_A": 2.86, "Voronoi_volume_A3": 11.0, "Bader_charge_e": -0.13, "moment_muB": 0.0}}, {"hop": 3, "between_forms": ["D", "one that isn't listed"], "atoms_that_move_A": [["Ni", 1.22], ["Cu", 0.89], ["Cu", 0.84]], "Ni_at_the_top": {"height_A": 1.09, "neighbours_A": {"Cu": [2.27, 2.28, 2.29, 2.31, 2.4, 2.41, 2.44, 2.56]}, "next_atom_beyond_those_A": 2.94, "Voronoi_volume_A3": 11.1, "Bader_charge_e": -0.12, "moment_muB": 0.0}}, {"hop": 4, "between_forms": ["E", "D"], "atoms_that_move_A": [["Ni", 1.64], ["Cu", 1.57], ["Cu", 1.35]], "Ni_at_the_top": {"height_A": 0.67, "neighbours_A": {"Cu": [2.27, 2.27, 2.28, 2.32, 2.39, 2.41, 2.42, 2.55]}, "next_atom_beyond_those_A": 2.87, "Voronoi_volume_A3": 11.0, "Bader_charge_e": -0.13, "moment_muB": 0.0}, "top_over_its_two_ends_eV": {"r²SCAN": [0.11, 0.2]}}], "lowest_route_along_[310]": {"highest_hop": 4, "migration_barrier_eV": {"r²SCAN": 0.31, "PBEsol": 0.32, "RPBE": 0.27}}, "lowest_route_along_[-130]": {"hops_in_a_repeat": 11, "repeat_A": {"[310]": 5.65, "[-130]": 5.65}, "highest_hop": 4, "migration_barrier_eV": {"r²SCAN": 0.31, "PBEsol": 0.32, "RPBE": 0.27}}}], "result": {"in the perfect crystal": {"carried_in_r²SCAN_by": "Ni in place of Cu, with one Cu vacancy", "activation_energy_eV": {"r²SCAN": 2.28, "PBEsol": 2.38, "RPBE": 1.98}}, "along [310]": {"carried_in_r²SCAN_by": "Ni as an interstitial, or on a site beside an interstitial Cu atom", "activation_energy_eV": {"r²SCAN": 1.0, "PBEsol": 1.04, "RPBE": 0.86}}, "along [-130]": {"carried_in_r²SCAN_by": "Ni as an interstitial, or on a site beside an interstitial Cu atom", "activation_energy_eV": {"r²SCAN": 1.0, "PBEsol": 1.04, "RPBE": 0.86}}, "segregation_energy_eV_negative_if_bound": {"r²SCAN": 0.01, "PBEsol": 0.02, "RPBE": 0.01}, "easiest_top_over_the_lowest_state_in_the_perfect_crystal_eV": {"r²SCAN": 1.01, "PBEsol": 1.06, "RPBE": 0.87}, "easiest_direction_less_the_perfect_crystal_eV": {"r²SCAN": -1.28, "PBEsol": -1.34, "RPBE": -1.12}, "agreement": "The methods agree on the sign. In r²SCAN, PBEsol and RPBE the activation energy is lower along the boundary. They span 0.22 eV, or 16% of the largest.", "with_the_segregation_energy_counted": {"about": "That difference plus the segregation energy is the change in the activation energy of the flux of Ni, while it's dilute and in equilibrium with the perfect crystal. A strongly bound one soon fills its sites, and then gains less.", "easiest_direction_less_the_perfect_crystal_eV": {"r²SCAN": -1.27, "PBEsol": -1.32, "RPBE": -1.11}, "agreement": "The methods agree on the sign. In r²SCAN, PBEsol and RPBE that flux has a lower activation energy along the boundary. They span 0.21 eV, or 16% of the largest."}, "log10_rates": {"about": "The common logarithm of (kT/h) exp(−E/kT), per second, with that activation energy as E. The prefactor is assumed, and entropies and correlation are left out, so it may be off by a few powers of ten.", "at_100_C": {"easiest direction": {"r²SCAN": -0.6, "PBEsol": -1.2, "RPBE": 1.3, "spread": 2.5}, "perfect crystal": {"r²SCAN": -17.9, "PBEsol": -19.3, "RPBE": -13.9, "spread": 5.4}}, "at_400_C": {"easiest direction": {"r²SCAN": 5.7, "PBEsol": 5.4, "RPBE": 6.7, "spread": 1.3}, "perfect crystal": {"r²SCAN": -3.9, "PBEsol": -4.7, "RPBE": -1.7, "spread": 3.0}}}}, "structures": {"of": "Ni as an interstitial, or on a site beside an interstitial Cu atom, at the boundary, relaxed in r²SCAN", "cell_A": [[5.6536, 5.6536, 0.0], [-5.6536, 5.6536, 0.0], [-2.8221, -0.5261, 27.4167]], "boundary_at_z_A": 13.71, "symbols": "Cu Cu Cu Cu Cu Cu Cu Cu Cu Cu Cu Cu Cu Cu Cu Cu Cu Cu Cu Cu Cu Cu Cu Cu Cu Cu Cu Cu Cu Cu Cu Cu Cu Cu Cu Cu Cu Cu Cu Cu Cu Cu Cu Cu Cu Cu Cu Cu Cu Cu Cu Cu Cu Cu Cu Cu Cu Cu Cu Cu Cu Cu Cu Cu Cu Cu Cu Cu Cu Cu Cu Cu Cu Cu Cu Cu Cu Cu Cu Cu Cu Cu Cu Cu Cu Cu Cu Cu Cu Cu Cu Cu Cu Cu Cu Cu Cu Cu Cu Cu Cu Cu Cu Cu Cu Cu Cu Cu Cu Cu Cu Cu Cu Cu Cu Cu Cu Cu Cu Cu Cu Cu Cu Cu Cu Cu Cu Cu Cu Cu Cu Cu Cu Cu Cu Cu Cu Cu Cu Cu Cu Cu Cu Cu Cu Cu Cu Cu Cu Cu Ni", "lowest_form_A": [[1.96, 0.35, 0.18], [5.44, 4.82, 0.18], [0.78, 2.52, 0.18], [4.26, 1.34, 0.19], [-1.39, 2.63, 25.44], [-0.22, 4.8, 25.44], [0.78, 1.45, 25.44], [1.96, 3.62, 25.45], [-2.54, 0.31, 25.66], [0.28, 3.14, 27.38], [1.96, 6.0, 0.18], [5.44, 10.48, 0.18], [0.78, 8.18, 0.18], [4.26, 7.0, 0.19], [-1.39, 8.29, 25.44], [-0.22, 10.46, 25.44], [0.78, 7.11, 25.44], [1.96, 9.28, 25.45], [-2.54, 5.96, 25.66], [0.28, 8.8, 27.38], [1.44, 4.23, 1.91], [2.55, 2.0, 1.91], [3.66, 5.34, 1.91], [4.78, 3.12, 1.91], [0.28, 0.85, 1.98], [-0.28, 4.8, 3.7], [4.23, 1.41, 3.7], [0.85, 2.55, 3.7], [1.98, 0.28, 3.71], [3.11, 3.67, 3.72], [0.28, 0.85, 5.48], [2.54, 1.98, 5.5], [4.8, 3.11, 5.5], [1.41, 4.24, 5.49], [3.67, 5.37, 5.5], [4.24, 1.39, 7.27], [1.98, 0.28, 7.28], [0.84, 2.56, 7.27], [3.1, 3.68, 7.29], [-0.29, 4.81, 7.28], [2.54, 1.97, 9.02], [3.67, 5.42, 9.01], [1.38, 4.26, 9.08], [-0.84, 3.14, 9.11], [0.26, 0.88, 9.03], [-0.28, 4.8, 11.07], [3.16, 3.73, 10.67], [0.94, 2.51, 10.86], [1.93, 3.74, 14.98], [4.13, 1.44, 10.86], [1.37, 5.32, 13.08], [0.16, 3.18, 13.04], [0.17, 0.8, 12.58], [3.72, 5.33, 12.56], [2.55, 0.85, 12.8], [-0.28, 4.82, 14.89], [0.94, 1.46, 14.77], [3.16, 0.25, 14.96], [-1.42, 2.49, 14.76], [1.38, -0.28, 16.56], [0.25, 3.09, 16.62], [-0.83, 0.84, 16.53], [3.71, 4.28, 16.57], [2.54, 2.0, 16.63], [3.11, 0.29, 18.36], [0.84, 1.42, 18.37], [1.98, 3.7, 18.36], [-1.42, 2.54, 18.39], [-0.28, 4.82, 18.37], [2.54, 2.0, 20.14], [-1.98, 4.26, 20.14], [1.42, -0.27, 20.15], [-0.84, 0.86, 20.16], [0.29, 3.13, 20.15], [3.11, 0.3, 21.92], [1.99, 3.69, 21.92], [0.85, 1.42, 21.93], [-1.42, 2.56, 21.93], [-0.28, 4.83, 21.92], [0.29, 3.13, 23.66], [-0.87, 0.86, 23.72], [-1.99, 4.28, 23.72], [1.44, -0.25, 23.72], [2.55, 1.97, 23.72], [1.44, 9.88, 1.91], [2.55, 7.66, 1.91], [3.66, 11.0, 1.91], [4.78, 8.77, 1.91], [0.28, 6.5, 1.97], [-0.29, 10.45, 3.71], [4.23, 7.07, 3.71], [0.84, 8.21, 3.71], [1.99, 5.93, 3.7], [3.1, 9.33, 3.71], [0.28, 6.5, 5.47], [2.54, 7.63, 5.48], [4.8, 8.77, 5.48], [1.41, 9.89, 5.5], [3.67, 11.02, 5.49], [4.23, 7.09, 7.26], [1.96, 5.94, 7.27], [0.85, 8.17, 7.26], [3.12, 9.33, 7.27], [-0.28, 10.46, 7.26], [2.54, 7.64, 9.05], [3.69, 11.01, 9.09], [1.41, 9.86, 9.01], [-0.82, 8.73, 9.02], [0.26, 6.48, 9.11], [-0.28, 10.46, 10.74], [3.07, 9.32, 10.84], [0.84, 8.13, 10.88], [2.01, 5.96, 10.85], [4.23, 7.15, 10.88], [1.37, 9.96, 12.55], [-0.72, 8.84, 12.6], [-0.71, 6.46, 13.04], [3.72, 9.97, 13.08], [2.54, 7.64, 12.82], [-0.28, 10.48, 14.58], [0.86, 7.15, 14.76], [2.01, 9.33, 14.8], [3.08, 5.97, 14.8], [-1.5, 8.19, 14.78], [1.41, 5.44, 16.63], [0.27, 8.81, 16.53], [-0.82, 6.55, 16.62], [3.68, 9.87, 16.63], [2.54, 7.65, 16.59], [3.13, 5.96, 18.37], [0.85, 7.11, 18.39], [1.96, 9.35, 18.37], [-1.4, 8.23, 18.37], [-0.28, 10.48, 18.37], [2.54, 7.65, 20.15], [-1.98, 9.91, 20.15], [1.42, 5.39, 20.14], [-0.85, 6.52, 20.14], [0.28, 8.79, 20.17], [3.11, 5.96, 21.92], [1.99, 9.35, 21.93], [0.85, 7.08, 21.93], [-1.42, 8.22, 21.93], [-0.28, 10.49, 21.94], [0.28, 8.78, 23.66], [-0.87, 6.51, 23.72], [-1.99, 9.94, 23.72], [1.44, 5.4, 23.72], [2.55, 7.63, 23.72], [2.54, 3.13, 12.83], [1.91, 0.23, 10.67]], "top_of_the_easiest_route_A": [[1.96, 0.35, 0.18], [5.44, 4.82, 0.18], [0.78, 2.52, 0.18], [4.26, 1.34, 0.19], [-1.39, 2.63, 25.44], [-0.22, 4.8, 25.44], [0.78, 1.45, 25.44], [1.96, 3.62, 25.45], [-2.54, 0.31, 25.66], [0.28, 3.14, 27.38], [1.96, 6.0, 0.18], [5.44, 10.48, 0.18], [0.78, 8.18, 0.18], [4.26, 7.0, 0.19], [-1.39, 8.29, 25.44], [-0.22, 10.46, 25.44], [0.78, 7.11, 25.44], [1.96, 9.28, 25.45], [-2.54, 5.96, 25.66], [0.28, 8.8, 27.38], [1.45, 4.24, 1.91], [2.57, 2.01, 1.91], [3.68, 5.35, 1.91], [4.8, 3.13, 1.92], [0.3, 0.86, 1.98], [-0.25, 4.81, 3.71], [4.26, 1.43, 3.71], [0.88, 2.57, 3.71], [2.02, 0.3, 3.71], [3.14, 3.7, 3.72], [0.33, 0.87, 5.48], [2.59, 2.01, 5.49], [4.85, 3.14, 5.49], [1.46, 4.27, 5.49], [3.72, 5.4, 5.5], [4.3, 1.45, 7.26], [2.04, 0.32, 7.27], [0.91, 2.58, 7.26], [3.17, 3.71, 7.28], [-0.22, 4.85, 7.26], [2.62, 2.02, 9.05], [3.75, 5.41, 9.07], [1.48, 4.27, 9.05], [-0.76, 3.17, 9.04], [0.38, 0.9, 9.05], [-0.2, 4.84, 10.86], [3.19, 3.69, 10.85], [0.97, 2.59, 10.89], [2.1, 0.36, 10.87], [4.3, 1.47, 10.88], [1.53, 4.36, 12.64], [-0.64, 3.13, 12.75], [0.38, 0.83, 12.6], [3.76, 5.49, 12.37], [2.6, 2.07, 12.86], [-0.35, 4.99, 14.65], [0.84, 1.52, 14.86], [0.08, 3.09, 16.58], [2.83, 0.19, 14.8], [-1.45, 1.29, 14.3], [1.37, -0.29, 16.7], [1.75, 3.63, 14.93], [-0.9, 0.72, 16.56], [3.58, 4.18, 16.67], [2.52, 1.95, 16.61], [3.06, 0.28, 18.42], [0.76, 1.42, 18.37], [1.89, 3.65, 18.38], [-1.51, 2.51, 18.34], [-0.34, 4.78, 18.4], [2.49, 1.98, 20.15], [-2.03, 4.22, 20.15], [1.37, -0.29, 20.14], [-0.9, 0.85, 20.15], [0.22, 3.1, 20.16], [3.08, 0.29, 21.91], [1.95, 3.68, 21.93], [0.82, 1.4, 21.93], [-1.45, 2.54, 21.94], [-0.31, 4.81, 21.93], [0.27, 3.12, 23.66], [-0.89, 0.85, 23.72], [-2.0, 4.28, 23.72], [1.42, -0.26, 23.72], [2.54, 1.96, 23.72], [1.45, 9.89, 1.91], [2.57, 7.67, 1.91], [3.68, 11.01, 1.91], [4.8, 8.78, 1.92], [0.3, 6.51, 1.98], [-0.25, 10.47, 3.71], [4.26, 7.08, 3.71], [0.88, 8.22, 3.71], [2.02, 5.95, 3.71], [3.14, 9.34, 3.72], [0.33, 6.53, 5.48], [2.59, 7.66, 5.5], [4.85, 8.79, 5.49], [1.46, 9.92, 5.5], [3.72, 11.05, 5.49], [4.3, 7.1, 7.28], [2.04, 5.97, 7.28], [0.91, 8.23, 7.28], [3.17, 9.36, 7.27], [-0.22, 10.5, 7.28], [2.62, 7.69, 9.05], [3.75, 11.08, 9.06], [1.51, 9.94, 9.05], [-0.78, 8.8, 9.05], [0.33, 6.54, 9.05], [-0.15, 10.5, 10.78], [3.22, 9.39, 10.84], [0.92, 8.25, 10.82], [2.0, 5.99, 10.78], [4.37, 7.18, 10.79], [1.59, 9.94, 12.6], [-0.71, 8.9, 12.61], [0.29, 6.57, 12.67], [3.8, 11.05, 12.65], [2.62, 7.66, 12.53], [0.38, 10.51, 14.6], [1.0, 8.2, 14.37], [3.23, 9.17, 14.39], [1.99, 6.03, 14.39], [-1.36, 7.75, 14.68], [1.32, 5.35, 16.62], [0.18, 8.78, 16.55], [-0.89, 6.46, 16.62], [3.61, 9.93, 16.62], [2.52, 7.63, 16.37], [3.05, 5.94, 18.34], [0.82, 7.08, 18.33], [1.92, 9.28, 18.35], [-1.45, 8.17, 18.4], [-0.34, 10.43, 18.4], [2.49, 7.62, 20.15], [-2.03, 9.89, 20.14], [1.37, 5.37, 20.14], [-0.88, 6.5, 20.16], [0.25, 8.75, 20.16], [3.08, 5.94, 21.92], [1.96, 9.33, 21.93], [0.82, 7.06, 21.94], [-1.45, 8.2, 21.93], [-0.32, 10.47, 21.92], [0.27, 8.78, 23.66], [-0.89, 6.5, 23.72], [-2.0, 9.93, 23.72], [1.42, 5.39, 23.72], [2.54, 7.62, 23.72], [3.8, 4.42, 14.38]]}, "run_times": ["search for forms and paths on the learned potential PET-MAD, 25 runs (107 to 151 atoms): 3 to 5,309 s each on 8 vCPUs (AMD EPYC).", "search for forms and paths on the learned potential PET-MAD, 3 runs (149 to 151 atoms): 34 to 8,199 s each on 16 vCPUs (AMD EPYC, Intel Xeon).", "r²SCAN relaxations of forms, paths and saddles in the DFT code, 193 runs (149 to 151 atoms): 333 to 4,827 s each on 16 vCPUs (AMD EPYC, Intel Xeon).", "r²SCAN single point, with a search for lower electronic states, in the DFT code, 18 runs (107 to 151 atoms): 26 to 65 s each on one H200.", "PBEsol stresses of the perfect crystal, for its lattice, in the DFT code (1 atoms): 4 s on 16 vCPUs (AMD EPYC).", "PBEsol single point, with a search for lower electronic states, in the DFT code, 12 runs (107 to 151 atoms): 20 to 30 s each on one H200.", "RPBE stresses of the perfect crystal, for its lattice, in the DFT code (1 atoms): 5 s on 16 vCPUs (AMD EPYC).", "RPBE single point, with a search for lower electronic states, in the DFT code, 12 runs (107 to 151 atoms): 22 to 35 s each on one H200.", "r²SCAN single point, with a search for lower electronic states, in the DFT code, 9 runs (149 atoms): 46 to 54 s each on one H100.", "PBEsol single point, with a search for lower electronic states, in the DFT code, 3 runs (149 atoms): 30 to 32 s each on one H100.", "RPBE single point, with a search for lower electronic states, in the DFT code, 3 runs (149 atoms): 33 to 42 s each on one H100.", "r²SCAN relaxations of forms, paths and saddles in the DFT code, in which at least one calculation stopped for want of memory: 4,218 s on 16 vCPUs (AMD EPYC).", "r²SCAN relaxations of forms, paths and saddles in the DFT code (151 atoms): 1,332 s on 32 vCPUs (AMD EPYC).", "r²SCAN relaxations of forms, paths and saddles in the DFT code, 8 runs (107 to 108 atoms): 525 to 1,811 s each on 8 vCPUs (AMD EPYC, Intel Xeon).", "r²SCAN single point, with a search for lower electronic states, in the DFT code (108 atoms): 338 s on 16 vCPUs (AMD EPYC).", "PBEsol single point, with a search for lower electronic states, in the DFT code (108 atoms): 311 s on 8 vCPUs (AMD EPYC).", "RPBE single point, with a search for lower electronic states, in the DFT code (108 atoms): 339 s on 8 vCPUs (AMD EPYC)."]}